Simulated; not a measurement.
{"material": "R-3m NaN₃(01-12) on R-3 La₄Ti₃O₁₂(10-14)", "family": "junctions of semiconductors and insulators", "design": {"substrate": "La4Ti3O12", "film": "NaN3", "fit": 1}, "method": "One abrupt interface between two stoichiometric slabs in vacuum, at 0 K, with the film strained to the substrate. Indices are on the axes of each space group's standard setting. Each crystal was relaxed beforehand in r²SCAN+rVV10 in VASP. The learned potential PET-MAD ranked its faces and endings, and with D3 chose the arrangement, and but for magnetic metals and some other magnets set the film's thinning and inner displacements and each slab's far face, which DFT holds as they are. r²SCAN+rVV10 in our DFT code (PAW, 480 eV, dipole correction) relaxed up to 6 Å on each side of the interface, and the same atoms of each slab alone, for up to three pairs of endings. The values are those of the pair with the highest work of separation less the cost of its two cuts, which is the potential's less what the bare slabs gain in DFT. Band edges are those of the unstrained bulk crystals in HSE06, plus any spin–orbit shift from r²SCAN in VASP, lined up by the atoms' potentials in each slab's middle, and followed to the interface along any field there.", "check_against_measurements": {"summary": "The valence offsets were compared with published measurements on 103 pairs, whatever face was measured, and the conduction offsets on 40, many of them derived from measured gaps. They were 0.91 and 0.93 eV off (root mean square). Half of the valence offsets were within 0.38 eV, but 19 missed by over 1 eV, and the worst by 3.9 eV. Sorted afterwards, those with a face that is said to be made neutral by a partly filled plane, or with a warning of a field, did no better than predicting no change, and those with a gap of over 6 eV were about 1.2 eV off. The work and the dipole are unchecked. About a fifth of the library was added after this comparison: most of its magnets, ordered alloys and semimetals, every crystal of over 24 atoms, and those with Pr, Nd or a noble gas.", "properties": {"valence offset": {"bar": "missed, with a mean error in a change of 0.92 eV, against a bar of 0.35 and 1.76 for predicting no change", "least_change_taken_as_resolved": "0.95 eV"}, "conduction offset": {"bar": "missed, with a mean error in a change of 0.70 eV, against a bar of 0.35 and 1.42 for predicting no change", "least_change_taken_as_resolved": "0.95 eV"}}}, "known_limit": "Our DFT code often warns that a k-mesh, which is shifted off Γ, lacks the crystal's symmetry. For 107 bulk crystals with that warning, the HSE06 gaps were within 0.1 eV of VASP's. Its effect on the slabs is untested.", "warnings": ["Nothing tests how far the two crystals would react in time, or whether this interface could be grown. Other faces, endings or oxygen contents can give very different values."], "caution": "Some of these results are doubtful; see the notes after them.", "substrate": {"formula": "La4Ti3O12", "space_group": "R-3", "lattice_lengths_A": [5.55, 5.55, 26.082], "face": "(10-14)", "cells_in_the_ending": 1, "outer_planes_before_relaxing": "O, LaO at 0.5 Å, TiO at 1.2 Å, LaO at 1.7 Å (the cut goes through a plane of La₂O₂, and leaves it partly filled, with LaO)", "on_the_relaxed_bare_face": "each element's outermost atom lies at a depth of 0.0 Å for O, 0.6 Å for La and 0.9 Å for Ti", "hse06_gap_eV": 4.5, "r2scan_rvv10_gap_without_spin_orbit_coupling_eV": 3.38, "spin_orbit_coupling_included": true, "bare_ionisation_energy_eV": 7.07, "bare_electron_affinity_eV": 2.57}, "film": {"formula": "NaN3", "space_group": "R-3m", "lattice_lengths_A": [3.551, 3.551, 15.253], "face": "(01-12)", "cells_in_the_ending": 1, "outer_planes_before_relaxing": "N, NaN at 0.4 Å, N at 0.9 Å, N at 2.9 Å", "on_the_relaxed_bare_face": "each element's outermost atom lies at a depth of 0.0 Å for N and 0.3 Å for Na", "note": "The lattice lengths are the unstrained crystal's, and the bare levels the strained film's.", "hse06_gap_eV": 5.24, "r2scan_rvv10_gap_without_spin_orbit_coupling_eV": 4.34, "spin_orbit_coupling_included": false, "bare_ionisation_energy_eV": 5.93, "bare_electron_affinity_eV": 0.69}, "fit": "3 cells of NaN₃(01-12) on 1 of La₄Ti₃O₁₂(10-14), with [01-1-1] along [1-210], in 59.9 Å² and 179 atoms; the film is strained by +1.4% and +1.2% in the plane and −0.1% along its normal", "values": {"valence_offset_eV": 0.31, "conduction_offset_eV": 1.05, "work_of_separation_J_per_m2": 0.61, "shortest_distance_across_A": 2.17, "interface_dipole_eV": -0.83, "alignment": "staggered (type II), with the lower conduction edge in La₄Ti₃O₁₂ and the higher valence edge in NaN₃"}, "standard_errors": {}, "definitions": {"valence_offset_eV": "The film's valence edge less the substrate's.", "conduction_offset_eV": "The film's conduction edge less the substrate's.", "work_of_separation_J_per_m2": "The energy to part the interface into two relaxed slabs, with the film still strained.", "shortest_distance_across_A": "The shortest distance between an atom of the substrate and one of the film.", "interface_dipole_eV": "How far joining raises the film's levels against the substrate's, from where a common vacuum level puts them."}, "search": ["the learned potential PET-MAD, with D3's dispersion, relaxed 64 placings of 2 pairs of endings, and has a work of separation of 0.72 J/m² for this one", "La₄Ti₃O₁₂ ends, before relaxing and in one cell of its face, in O, LaO at 0.5 Å, TiO at 1.2 Å, LaO at 1.7 Å (the cut goes through a plane of La₂O₂, and leaves it partly filled, with LaO)", "NaN₃ ends, before relaxing and in one cell of its face, in N, NaN at 0.4 Å, N at 0.9 Å, N at 2.9 Å"], "other_endings": ["in the same DFT with La₄Ti₃O₁₂ ending in LaO, O at 0.6 Å, TiO at 1.0 Å, LaO at 1.5 Å (the cut goes through a plane of La₂O₃, and leaves it partly filled, with LaO), which ranks 0.08 J/m² behind: valence offset −0.04 eV, conduction offset +0.70 eV, dipole −0.05 eV and work of separation 0.58 J/m², with a bare ionisation energy of 5.94 eV for La₄Ti₃O₁₂ and Na–O nearest across (its joined cell's furthest atom, of O, moved 1.18 Å; less sure, for a field in a slab, the start of a reaction or of mixing and a slab that may have changed form)"], "bonding": "shortest distance across 2.17 Å (Na–O, the film's atom first); contacts within 1.17 times their covalent radii and 0.7 Å of both atoms' shortest: Na–O 3.3 per nm² at 2.17–2.30 Å, N–La 3.3 per nm² at 2.75–2.76 Å", "structure": {"cell_A": [[5.55, 0.0, 0.0], [0.0, 10.8, 0.0], [0.0, 0.0, 53.76]], "symbols": "O O La Ti O O La O O Ti O O La O O Ti O La O O La O Ti O O La O O Ti O O La O O Ti O La O O La O Ti O O La O O Ti O O La O O Ti O La O O La O Ti O O La O O Ti O O La O O Ti O La O O La O Ti O O La O O Ti O O La O O Ti La O O N Na N N N Na N N N Na N N N Na N N N Na N N N Na N N N Na N N N Na N N N Na N N N Na N N N Na N N N Na N N N Na N N N Na N N N Na N N N Na N N N Na N N N Na N N N Na N N N Na N N N Na N N", "substrate_atoms": 95, "positions_from_the_learned_potential_A": [[3.5, 6.9, 7.32], [0.25, 5.39, 7.04], [2.28, 4.88, 7.71], [5.17, 6.65, 8.19], [1.62, 10.69, 8.6], [5.44, 8.56, 8.59], [2.64, 8.35, 8.92], [1.37, 6.35, 9.2], [1.36, 3.32, 9.27], [0.12, 10.24, 9.53], [4.22, 6.29, 9.73], [3.98, 3.53, 9.61], [2.8, 1.38, 10.1], [5.26, 1.2, 10.18], [3.79, 9.83, 10.4], [0.02, 3.22, 10.47], [1.01, 9.72, 11.01], [2.8, 4.99, 11.25], [2.48, 7.59, 11.35], [0.38, 4.8, 11.46], [0.03, 7.27, 11.51], [1.51, 2.44, 11.83], [2.81, 9.22, 12.14], [4.24, 2.86, 12.21], [3.07, 0.43, 12.65], [5.55, 0.34, 12.76], [4.38, 8.87, 13.02], [4.01, 6.05, 13.07], [2.77, 2.25, 13.3], [1.54, 9.25, 13.53], [1.17, 6.42, 13.58], [5.55, 4.16, 13.88], [2.45, 4.06, 13.95], [1.23, 1.69, 14.36], [2.77, 6.06, 14.47], [4.0, 2.02, 14.81], [0.0, 7.91, 15.1], [5.18, 10.45, 15.17], [3.14, 7.69, 15.3], [2.77, 10.23, 15.38], [4.32, 5.33, 15.66], [5.55, 1.28, 16.0], [1.55, 5.66, 16.11], [0.32, 3.28, 16.52], [2.77, 3.18, 16.59], [1.6, 0.92, 16.89], [1.24, 8.9, 16.94], [0.0, 5.1, 17.17], [4.31, 1.3, 17.4], [3.95, 9.27, 17.45], [2.77, 7.01, 17.75], [5.23, 6.92, 17.82], [4.0, 4.54, 18.23], [0.0, 8.91, 18.34], [1.23, 4.87, 18.68], [2.77, 10.76, 18.97], [2.41, 2.5, 19.04], [0.37, 10.54, 19.17], [0.0, 2.28, 19.25], [1.55, 8.18, 19.53], [2.77, 4.13, 19.87], [4.32, 8.51, 19.98], [3.1, 6.13, 20.39], [0.0, 6.04, 20.46], [4.38, 3.77, 20.76], [4.01, 0.95, 20.81], [2.77, 7.95, 21.04], [1.55, 4.18, 21.27], [1.18, 1.33, 21.41], [0.03, 9.83, 21.56], [2.44, 9.75, 21.68], [1.3, 7.27, 22.09], [2.8, 1.01, 22.25], [4.02, 7.71, 22.51], [0.04, 2.92, 22.9], [5.16, 5.36, 23.02], [3.17, 2.61, 23.09], [2.76, 5.28, 23.07], [4.36, 0.15, 23.23], [0.01, 7.07, 23.88], [1.77, 0.42, 24.06], [0.37, 9.01, 24.05], [2.81, 8.97, 24.23], [1.66, 6.76, 24.69], [1.44, 3.95, 24.76], [5.4, 0.05, 24.72], [4.27, 7.03, 25.12], [4.0, 3.99, 25.99], [2.88, 1.91, 25.68], [5.28, 1.86, 25.08], [4.07, 10.33, 25.82], [0.31, 3.83, 26.23], [2.88, 5.86, 26.65], [0.66, 5.36, 27.16], [1.21, 2.61, 27.16], [3.46, 0.04, 46.72], [5.07, 1.84, 46.43], [2.32, 0.05, 46.46], [1.18, 0.05, 46.19], [4.7, 1.83, 44.01], [0.82, 0.07, 43.67], [3.61, 1.88, 43.59], [2.51, 1.92, 43.17], [0.2, 10.71, 41.34], [2.11, 2.23, 40.73], [4.86, 0.39, 40.75], [3.96, 0.87, 40.16], [1.36, 1.71, 38.49], [3.27, 0.43, 37.88], [0.47, 2.19, 37.9], [5.13, 2.67, 37.31], [2.53, 10.71, 35.64], [4.43, 2.23, 35.03], [1.64, 0.39, 35.05], [0.74, 0.87, 34.46], [4.0, 2.38, 32.66], [0.16, 0.68, 32.07], [2.93, 2.45, 32.18], [1.86, 2.52, 31.7], [5.28, 0.64, 29.58], [1.41, 2.54, 29.33], [4.23, 0.76, 29.08], [3.17, 0.89, 28.59], [3.46, 7.24, 46.72], [5.07, 9.04, 46.43], [2.32, 7.25, 46.46], [1.18, 7.25, 46.19], [4.7, 9.04, 44.01], [0.82, 7.27, 43.67], [3.61, 9.08, 43.59], [2.51, 9.12, 43.17], [0.2, 7.11, 41.34], [2.11, 9.44, 40.73], [4.86, 7.59, 40.75], [3.96, 8.07, 40.16], [1.36, 8.91, 38.49], [3.27, 7.64, 37.88], [0.47, 9.39, 37.9], [5.13, 9.87, 37.31], [2.53, 7.11, 35.64], [4.43, 9.44, 35.03], [1.64, 7.59, 35.05], [0.74, 8.07, 34.46], [3.95, 9.63, 32.58], [0.11, 7.93, 32.09], [2.91, 9.67, 32.05], [1.87, 9.71, 31.52], [5.05, 7.99, 29.53], [1.45, 9.82, 29.09], [4.01, 7.94, 29.01], [2.96, 7.88, 28.48], [3.46, 3.64, 46.72], [5.07, 5.44, 46.43], [2.32, 3.65, 46.46], [1.18, 3.65, 46.19], [4.7, 5.43, 44.01], [0.82, 3.67, 43.67], [3.61, 5.48, 43.59], [2.51, 5.52, 43.17], [0.2, 3.51, 41.34], [2.11, 5.84, 40.73], [4.86, 3.99, 40.75], [3.96, 4.47, 40.16], [1.36, 5.31, 38.49], [3.27, 4.03, 37.88], [0.47, 5.79, 37.9], [5.13, 6.27, 37.31], [2.53, 3.51, 35.64], [4.43, 5.84, 35.03], [1.64, 3.99, 35.05], [0.74, 4.47, 34.46], [3.92, 6.04, 32.56], [0.14, 4.25, 32.22], [2.84, 6.11, 32.13], [1.75, 6.18, 31.69], [5.09, 4.09, 29.94], [1.0, 5.99, 29.38], [4.05, 4.36, 29.51], [3.0, 4.64, 29.07]], "relaxed_positions_A": [[3.5, 6.9, 7.32], [0.25, 5.39, 7.04], [2.28, 4.88, 7.71], [5.17, 6.65, 8.19], [1.62, 10.69, 8.6], [5.44, 8.56, 8.59], [2.64, 8.35, 8.92], [1.37, 6.35, 9.2], [1.36, 3.32, 9.27], [0.12, 10.24, 9.53], [4.22, 6.29, 9.73], [3.98, 3.53, 9.61], [2.8, 1.38, 10.1], [5.26, 1.2, 10.18], [3.79, 9.83, 10.4], [0.02, 3.22, 10.47], [1.01, 9.72, 11.01], [2.8, 4.99, 11.25], [2.48, 7.59, 11.35], [0.38, 4.8, 11.46], [0.03, 7.27, 11.51], [1.51, 2.44, 11.83], [2.81, 9.22, 12.14], [4.24, 2.86, 12.21], [3.07, 0.43, 12.65], [5.55, 0.34, 12.76], [4.38, 8.87, 13.02], [4.01, 6.05, 13.07], [2.77, 2.25, 13.3], [1.54, 9.25, 13.53], [1.17, 6.42, 13.58], [5.55, 4.16, 13.88], [2.45, 4.06, 13.95], [1.23, 1.69, 14.36], [2.77, 6.06, 14.47], [4.0, 2.02, 14.81], [0.0, 7.91, 15.1], [5.18, 10.45, 15.17], [3.14, 7.69, 15.3], [2.77, 10.23, 15.38], [4.32, 5.33, 15.66], [5.55, 1.28, 16.0], [1.55, 5.66, 16.11], [0.32, 3.28, 16.52], [2.77, 3.18, 16.59], [1.6, 0.92, 16.89], [1.24, 8.9, 16.94], [0.0, 5.1, 17.17], [4.31, 1.3, 17.4], [3.95, 9.27, 17.45], [2.77, 7.01, 17.75], [5.23, 6.92, 17.82], [4.0, 4.54, 18.23], [0.0, 8.91, 18.34], [1.23, 4.87, 18.68], [2.77, 10.76, 18.97], [2.41, 2.5, 19.04], [0.37, 10.54, 19.17], [0.0, 2.28, 19.25], [1.55, 8.18, 19.53], [2.77, 4.13, 19.87], [4.32, 8.51, 19.98], [3.1, 6.13, 20.39], [0.0, 6.04, 20.46], [4.38, 3.77, 20.76], [4.01, 0.95, 20.81], [2.77, 7.95, 21.04], [1.56, 4.18, 21.28], [1.18, 1.34, 21.41], [0.03, 9.81, 21.57], [2.46, 9.75, 21.68], [1.3, 7.29, 22.1], [2.8, 1.01, 22.24], [4.02, 7.69, 22.52], [0.06, 2.9, 22.92], [5.17, 5.34, 23.05], [3.17, 2.62, 23.12], [2.77, 5.27, 23.07], [4.37, 0.18, 23.24], [0.01, 7.05, 23.9], [1.75, 0.41, 24.03], [0.34, 9.0, 24.08], [2.8, 8.95, 24.21], [1.65, 6.75, 24.71], [1.48, 3.97, 24.84], [5.39, 0.03, 24.74], [4.25, 7.01, 25.13], [4.03, 3.95, 26.12], [2.88, 1.9, 25.64], [5.31, 1.85, 25.11], [4.03, 10.33, 25.81], [0.34, 3.8, 26.31], [2.89, 5.82, 26.66], [0.68, 5.34, 27.24], [1.28, 2.58, 27.21], [3.48, -0.01, 46.8], [5.09, 1.79, 46.5], [2.35, -0.01, 46.53], [1.2, -0.01, 46.26], [4.72, 1.78, 44.08], [0.85, 0.01, 43.74], [3.63, 1.82, 43.66], [2.54, 1.86, 43.25], [0.22, 10.65, 41.41], [2.13, 2.18, 40.8], [4.88, 0.33, 40.82], [3.98, 0.81, 40.23], [1.39, 1.65, 38.56], [3.29, 0.38, 37.95], [0.49, 2.13, 37.97], [5.15, 2.61, 37.38], [2.55, 10.65, 35.71], [4.46, 2.18, 35.1], [1.66, 0.33, 35.12], [0.76, 0.81, 34.53], [4.02, 2.31, 32.75], [0.18, 0.59, 32.16], [2.95, 2.36, 32.26], [1.89, 2.41, 31.78], [5.33, 0.48, 29.72], [1.44, 2.4, 29.38], [4.24, 0.57, 29.28], [3.15, 0.67, 28.84], [3.48, 7.19, 46.8], [5.09, 8.99, 46.5], [2.35, 7.19, 46.53], [1.2, 7.19, 46.26], [4.72, 8.98, 44.08], [0.85, 7.21, 43.74], [3.63, 9.02, 43.66], [2.54, 9.06, 43.25], [0.22, 7.05, 41.41], [2.13, 9.38, 40.8], [4.88, 7.53, 40.82], [3.98, 8.01, 40.23], [1.39, 8.85, 38.56], [3.29, 7.58, 37.95], [0.49, 9.33, 37.97], [5.15, 9.81, 37.38], [2.55, 7.05, 35.71], [4.46, 9.38, 35.1], [1.66, 7.53, 35.12], [0.76, 8.01, 34.53], [3.98, 9.56, 32.71], [0.11, 7.82, 32.19], [2.93, 9.56, 32.19], [1.88, 9.57, 31.67], [5.03, 7.82, 29.72], [1.46, 9.66, 29.26], [3.99, 7.78, 29.19], [2.94, 7.73, 28.65], [3.48, 3.59, 46.8], [5.09, 5.39, 46.5], [2.35, 3.59, 46.53], [1.2, 3.59, 46.26], [4.72, 5.38, 44.08], [0.85, 3.61, 43.74], [3.63, 5.42, 43.66], [2.54, 5.46, 43.25], [0.22, 3.45, 41.41], [2.13, 5.78, 40.8], [4.88, 3.93, 40.82], [3.98, 4.41, 40.23], [1.39, 5.25, 38.56], [3.29, 3.98, 37.95], [0.49, 5.73, 37.97], [5.15, 6.21, 37.38], [2.55, 3.45, 35.71], [4.46, 5.78, 35.1], [1.66, 3.93, 35.12], [0.76, 4.41, 34.53], [3.93, 5.94, 32.65], [0.15, 4.14, 32.28], [2.84, 6.0, 32.22], [1.75, 6.06, 31.79], [5.15, 3.93, 29.98], [1.04, 5.88, 29.44], [4.11, 4.27, 29.56], [3.07, 4.6, 29.13]], "largest_force_eV_per_A": 0.15}, "notes_on_the_results": {"warnings": ["La₄Ti₃O₁₂'s bare levels, and so the dipole, are those of its partly filled plane, and may be far from a real surface's. So may the line-up, where the crystals hardly bond.", "The slab of NaN₃ carries a field, by which its levels are put 0.16 eV lower at the interface than in its middle. The values are less sure for that.", "In the slab of NaN₃, the elements' potentials have shifted from the bulk's by amounts that differ by 0.48 eV, and their mean places its edges.", "In the joined cell, through much of the slab of NaN₃, some distances between neighbours have changed by about 0.5 Å beyond any strain, so it may no longer have the structure that is named."]}, "run_times": ["structure search with the learned potential PET-MAD and D3 (179 atoms): 851 s on 16 vCPUs (AMD EPYC).", "r²SCAN+rVV10 potentials and edges of a bulk crystal in our DFT code, 2 runs (4 to 19 atoms): 3 to 8 s each on 16 vCPUs (AMD EPYC).", "HSE06 band edges of a bulk crystal in our DFT code (19 atoms): 15 s on 60 vCPUs (AMD EPYC).", "HSE06 band edges of a bulk crystal in our DFT code (4 atoms): 7 s on 16 vCPUs (AMD EPYC).", "r²SCAN+rVV10 relaxation of a slab in our DFT code, 5 runs (84 to 179 atoms): 66 to 1,582 s each on 16 vCPUs (AMD EPYC, Intel Xeon).", "r²SCAN+rVV10 single point of a slab in our DFT code, 5 runs (84 to 179 atoms): 26 to 251 s each on 16 vCPUs (AMD EPYC, Intel Xeon)."]}